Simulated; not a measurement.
{"material": "Pm-3n Nb₃Ge(110) on P2/c Lu₂WO₆(001)", "family": "metals on semiconductors and insulators", "design": {"substrate": "Lu2WO6", "film": "Nb3Ge", "fit": 1}, "method": "One abrupt interface between two stoichiometric slabs in vacuum, at 0 K, with the film strained to the substrate. Indices are on the axes of each space group's standard setting. Each crystal was relaxed beforehand in r²SCAN+rVV10 in VASP. The learned potential PET-MAD ranked its faces and endings, and with D3 chose the arrangement, and but for magnetic metals and some other magnets set the film's thinning and inner displacements and each slab's far face, which DFT holds as they are. r²SCAN+rVV10 in our DFT code (PAW, 480 eV, dipole correction) relaxed up to 6 Å on each side of the interface, and the same atoms of each slab alone, for up to three pairs of endings. The values are those of the pair with the highest work of separation less the cost of its two cuts, which is the potential's less what the bare slabs gain in DFT. Band edges are those of the unstrained bulk crystals in HSE06, plus any spin–orbit shift from r²SCAN in VASP, lined up by the atoms' potentials in each slab's middle, and followed to the interface along any field there.", "check_against_measurements": {"summary": "The barriers were compared with published measurements on 249 pairs, whatever face was measured and with a pair's two barriers related by its measured gap, and were 0.45 eV off for electrons and 0.53 for holes (root mean square), with the largest misses on wide gaps. Their differences between two substrates under one metal beat predicting none, though for electrons only narrowly without the gaps of over 5 eV, but those between two metals on one substrate didn't: they were 0.44 eV off against 0.38, though 70% of those measured at 0.2 eV or more had the right sign. The works were compared with those of 62 pairs, mostly from liquid drops on ceramics or glass and then raised by 28% (the median by which the solid metals' calculated surface energies exceed their liquids' measured surface tensions), and were 0.76 J/m² too high on average, most of all on nitrides, SiC and diamond, and their differences were worse than predicting none (1.04 against 0.54 J/m²). The dipole is unchecked. Where two metals' barriers were calculated to differ by 0.65 eV or more, the measured difference was typically a third of that, so a ranking of metals is the calculation's, and may not hold in real contacts. The 25 electron barriers that were calculated at 0.6 eV or less, with 1.5 eV or more for holes, were 0.5 eV too low on average. About a fifth of the library was added after this comparison: most of its magnets, ordered alloys and semimetals, every crystal of over 24 atoms, and those with Pr, Nd or a noble gas. Eleven electron barriers with those metals, seven of them Cr's, were then 0.77 eV off, or 0.43 without Cr on BN, which was 2.2 eV too low. Three more were stopped unfinished.", "properties": {"electron barrier": {"bar": "missed, with an error in a change of substrate of 0.63 eV, against a bar of 0.40 and 1.31 for predicting no change", "least_change_taken_as_resolved": "0.65 eV"}, "hole barrier": {"bar": "missed, with an error in a change of substrate of 0.80 eV, against a bar of 0.40 and 1.71 for predicting no change", "least_change_taken_as_resolved": "0.8 eV"}}, "failed": {"a barrier's change between two metals on one substrate": "an error of 0.44 eV, against a bar of 0.40 and 0.38 for predicting no change", "work of separation": "an error in a change of 1.04 J/m², against a bar of 0.45 and 0.54 for predicting no change"}}, "known_limit": "Against measurements of liquid metals on crystals with a gap, this method's works of separation did worse than predicting no change. They are those of ideal, clean faces, and can be many times the measured ones, above all on diamond, SiC and nitrides. Where our DFT code holds a lanthanide's 4f shell in the core, it uses pslibrary's PAW files with an added f projector. That projector was set by agreement with VASP, so a repeat in VASP isn't wholly independent.", "warnings": ["The 4f electrons of Lu are held in the core, as for a trivalent atom, by pslibrary's PAW files with an added f projector that was set by agreement with VASP.", "Only those faces of Lu₂WO₆ that have small cells were tried, so it may have one of lower energy.", "Nothing tests how far the two crystals would react in time, or whether this interface could be grown. Other faces, endings or oxygen contents can give very different values."], "caution": "Some of these results are doubtful; see the notes after them.", "substrate": {"formula": "Lu2WO6", "space_group": "P2/c", "lattice_lengths_A": [7.454, 5.209, 11.105], "face": "(001)", "cells_in_the_ending": 1, "outer_planes_before_relaxing": "O, LuO at 1.3 Å, WO₂ at 1.7 Å, Lu₂O₂ at 3.1 Å (the cut goes through a plane of LuO₂, and leaves it partly filled, with O)", "on_the_relaxed_bare_face": "each element's outermost atom lies at a depth of 0.0 Å for O, 1.5 Å for Lu and 1.5 Å for W", "hse06_gap_eV": 4.74, "r2scan_rvv10_gap_without_spin_orbit_coupling_eV": 3.73, "spin_orbit_coupling_included": true, "bare_ionisation_energy_eV": 8.08, "bare_electron_affinity_eV": 3.34}, "film": {"formula": "Nb3Ge", "space_group": "Pm-3n", "lattice_lengths_A": [5.134, 5.134, 5.134], "face": "(110)", "cells_in_the_ending": 1, "outer_planes_before_relaxing": "Nb₂, Nb₂ at 0.9 Å, Nb₂ at 1.8 Å, Ge₂ at 2.7 Å", "on_the_relaxed_bare_face": "each element's outermost atom lies at a depth of 0.0 Å for Nb and 2.6 Å for Ge", "note": "The lattice lengths are the unstrained crystal's, and the bare levels the strained film's.", "bare_work_function_eV": 3.65}, "fit": "1 cell of Nb₃Ge(110) on 1 of Lu₂WO₆(001), with [001] along [010], in 38.8 Å² and 104 atoms; the film is strained by +2.7% and +1.5% in the plane and −1.5% along its normal", "values": {"electron_barrier_eV": 0.65, "hole_barrier_eV": 4.09, "work_of_separation_J_per_m2": 3.18, "shortest_distance_across_A": 2.04, "interface_dipole_eV": -0.34}, "standard_errors": {"work_of_separation_J_per_m2": 0.03, "electron_barrier_eV": 0.12, "hole_barrier_eV": 0.12, "interface_dipole_eV": 0.02, "shortest_distance_across_A": 0.02}, "definitions": {"electron_barrier_eV": "The substrate's conduction edge less the Fermi level.", "hole_barrier_eV": "The Fermi level less the substrate's valence edge.", "work_of_separation_J_per_m2": "The energy to part the interface into two relaxed slabs, with the film still strained.", "shortest_distance_across_A": "The shortest distance between an atom of the substrate and one of the film.", "interface_dipole_eV": "How far joining raises the film's levels against the substrate's, from where a common vacuum level puts them.", "standard_errors": "Rough allowances for tied endings, a field in a slab, charge in r²SCAN's bands or a semimetal's gap on the k-mesh. They aren't statistical, and leave out the method's own error."}, "search": ["the learned potential PET-MAD, with D3's dispersion, relaxed 64 placings of 6 pairs of endings, and has a work of separation of 3.39 J/m² for this one", "Lu₂WO₆ ends, before relaxing and in one cell of its face, in O, LuO at 1.3 Å, WO₂ at 1.7 Å, Lu₂O₂ at 3.1 Å (the cut goes through a plane of LuO₂, and leaves it partly filled, with O)", "Nb₃Ge ends, before relaxing and in one cell of its face, in Nb₂, Nb₂ at 0.9 Å, Nb₂ at 1.8 Å, Ge₂ at 2.7 Å"], "other_endings": ["in the same DFT with Lu₂WO₆ ending in LuO₂, WO₂ at 0.6 Å, Lu₂O₂ at 2.0 Å, O₂ at 2.4 Å, which ranks 0.02 J/m² behind: electron barrier 0.89 eV, hole barrier 3.85 eV, dipole −0.29 eV and work of separation 3.23 J/m², with a bare ionisation energy of 7.80 eV for Lu₂WO₆ and Nb–O nearest across (its joined cell's furthest atom, of O, moved 0.60 Å)", "in the same DFT with Lu₂WO₆ ending in LuO₂, WO₂ at 0.6 Å, Lu₂O₂ at 2.0 Å, O₂ at 2.4 Å and Nb₃Ge ending in Ge, Nb₂ at 0.9 Å, Nb₂ at 1.8 Å, Nb₂ at 2.7 Å (the cut goes through a plane of Ge₂, and leaves it partly filled, with Ge), which ranks 0.72 J/m² behind: electron barrier 1.13 eV, hole barrier 3.61 eV, dipole +0.25 eV and work of separation 2.55 J/m², with a bare ionisation energy of 7.80 eV for Lu₂WO₆, a bare work function of 4.43 eV for Nb₃Ge and Nb–O nearest across (its joined cell's furthest atom, of O, moved 0.72 Å)", "another pair of endings ties with the first, in this ranking or in the potential's alone, so its values could have come first"], "bonding": "shortest distance across 2.04 Å (Nb–O, the film's atom first); contacts within 1.17 times their covalent radii and 0.7 Å of both atoms' shortest: Nb–O 15.5 per nm² at 2.04–2.15 Å, Nb–W 2.6 per nm² at 2.47 Å, Nb–Lu 2.6 per nm² at 3.64 Å", "structure": {"cell_A": [[5.209, 0.0, 0.0], [0.0, 7.454, 0.0], [0.0, 0.0, 50.4]], "symbols": "O O Lu O W O O O Lu Lu O O W O O Lu O O O O Lu O W O O O Lu Lu O O W O O Lu O O O O Lu O W O O O Lu Lu O O W O O Lu O O O O Lu O W O O O Lu Lu O O O W O Lu O O Ge Ge Nb Nb Nb Nb Nb Nb Ge Ge Nb Nb Nb Nb Nb Nb Ge Ge Nb Nb Nb Nb Nb Nb Ge Ge Nb Nb Nb Nb Nb Nb", "substrate_atoms": 72, "positions_from_the_learned_potential_A": [[2.04, 0.87, 7.29], [0.07, 6.55, 8.45], [1.21, 4.47, 8.78], [2.45, 6.17, 8.87], [1.33, 0.44, 8.78], [0.5, 2.24, 8.85], [5.13, 4.48, 10.33], [2.64, 0.9, 10.17], [4.26, 2.37, 10.58], [3.92, 6.3, 10.37], [2.45, 4.02, 10.54], [0.09, 0.43, 10.74], [1.25, 4.48, 12.01], [0.69, 2.74, 12.05], [2.46, 6.1, 12.04], [1.59, 0.68, 12.28], [5.11, 5.64, 12.46], [3.34, 2.05, 12.65], [1.82, 4.29, 13.75], [0.17, 0.74, 13.93], [3.57, 5.61, 14.04], [2.8, 0.18, 14.31], [3.93, 1.84, 14.4], [4.48, 3.6, 14.4], [5.02, 5.97, 15.61], [2.5, 2.25, 15.66], [0.96, 3.88, 15.87], [1.24, 0.15, 15.87], [2.5, 5.51, 16.09], [5.02, 1.79, 16.13], [3.93, 5.92, 17.34], [4.48, 4.16, 17.34], [2.8, 0.12, 17.44], [3.57, 2.15, 17.71], [0.17, 7.02, 17.82], [1.82, 3.47, 18.0], [3.39, 5.72, 19.11], [5.04, 2.17, 19.3], [1.64, 7.04, 19.4], [2.41, 1.61, 19.67], [1.28, 3.27, 19.77], [0.73, 5.03, 19.77], [0.19, 7.4, 20.98], [2.7, 3.68, 21.02], [4.25, 5.31, 21.24], [3.97, 1.58, 21.24], [2.7, 6.94, 21.45], [0.19, 3.22, 21.5], [1.28, 7.35, 22.71], [0.73, 5.59, 22.71], [2.41, 1.55, 22.81], [1.64, 3.58, 23.08], [5.04, 0.99, 23.18], [3.39, 4.9, 23.37], [1.87, 7.17, 24.48], [0.03, 3.39, 24.68], [3.6, 1.11, 24.8], [2.71, 3.1, 25.1], [3.96, 4.71, 25.09], [4.49, 6.5, 25.08], [4.95, 1.23, 26.72], [2.64, 5.15, 26.42], [1.04, 6.73, 26.52], [1.18, 2.94, 26.76], [2.39, 1.02, 26.82], [5.19, 4.78, 26.69], [5.11, 6.72, 28.66], [3.72, 0.53, 28.15], [2.42, 3.33, 28.6], [3.78, 4.95, 28.3], [5.09, 3.26, 28.73], [2.41, 6.63, 28.73], [3.77, 5.19, 43.11], [1.16, 1.32, 43.11], [1.17, 5.93, 42.5], [3.76, 0.59, 42.5], [5.07, 3.26, 41.59], [2.47, 3.25, 41.59], [1.16, 0.34, 40.65], [3.76, 6.17, 40.65], [3.77, 1.41, 39.77], [1.16, 5.09, 39.77], [1.16, 2.34, 38.94], [3.76, 4.16, 38.94], [5.07, 6.97, 38.0], [2.47, 6.97, 38.0], [1.16, 4.17, 37.09], [3.77, 2.32, 37.1], [3.77, 5.11, 36.21], [1.16, 1.38, 36.21], [1.16, 6.05, 35.33], [3.77, 0.44, 35.34], [5.07, 3.26, 34.43], [2.47, 3.26, 34.43], [1.16, 0.45, 33.51], [3.77, 6.07, 33.51], [3.77, 1.36, 32.67], [1.16, 5.17, 32.65], [1.16, 2.33, 31.81], [3.77, 4.16, 31.82], [5.06, 6.99, 30.75], [2.49, 6.99, 30.76], [1.16, 4.08, 30.07], [3.74, 2.28, 29.94]], "relaxed_positions_A": [[2.04, 0.87, 7.29], [0.07, 6.55, 8.45], [1.21, 4.47, 8.78], [2.45, 6.17, 8.87], [1.33, 0.44, 8.78], [0.5, 2.24, 8.85], [5.13, 4.48, 10.33], [2.64, 0.9, 10.17], [4.26, 2.37, 10.58], [3.92, 6.3, 10.37], [2.45, 4.02, 10.54], [0.09, 0.43, 10.74], [1.25, 4.48, 12.01], [0.69, 2.74, 12.05], [2.46, 6.1, 12.04], [1.59, 0.68, 12.28], [5.11, 5.64, 12.46], [3.34, 2.05, 12.65], [1.82, 4.29, 13.75], [0.17, 0.74, 13.93], [3.57, 5.61, 14.04], [2.8, 0.18, 14.31], [3.93, 1.84, 14.4], [4.48, 3.6, 14.4], [5.02, 5.97, 15.61], [2.5, 2.25, 15.66], [0.96, 3.88, 15.87], [1.24, 0.15, 15.87], [2.5, 5.51, 16.09], [5.02, 1.79, 16.13], [3.93, 5.92, 17.34], [4.48, 4.16, 17.34], [2.8, 0.12, 17.44], [3.57, 2.15, 17.71], [0.17, 7.02, 17.82], [1.82, 3.47, 18.0], [3.39, 5.72, 19.11], [5.04, 2.17, 19.3], [1.64, 7.04, 19.4], [2.41, 1.61, 19.67], [1.28, 3.27, 19.77], [0.73, 5.03, 19.77], [0.19, 7.4, 20.98], [2.7, 3.68, 21.02], [4.25, 5.31, 21.24], [3.97, 1.58, 21.24], [2.7, 6.94, 21.45], [0.19, 3.22, 21.5], [1.28, 7.35, 22.71], [0.73, 5.59, 22.71], [2.41, 1.55, 22.81], [1.64, 3.58, 23.08], [5.04, 0.99, 23.18], [3.39, 4.9, 23.37], [1.87, 7.16, 24.47], [0.05, 3.38, 24.65], [3.61, 1.1, 24.82], [2.71, 3.09, 25.08], [3.97, 4.7, 25.08], [4.5, 6.49, 25.08], [4.96, 1.21, 26.67], [2.64, 5.15, 26.38], [1.03, 6.73, 26.52], [1.18, 2.91, 26.75], [2.39, 1.01, 26.77], [5.2, 4.76, 26.66], [5.09, 6.68, 28.6], [3.72, 0.51, 28.1], [2.41, 3.34, 28.51], [3.78, 4.94, 28.25], [5.09, 3.27, 28.66], [2.43, 6.59, 28.68], [3.77, 5.22, 43.05], [1.16, 1.35, 43.05], [1.16, 5.96, 42.44], [3.76, 0.62, 42.44], [5.07, 3.29, 41.52], [2.46, 3.28, 41.52], [1.16, 0.37, 40.59], [3.76, 6.2, 40.59], [3.76, 1.44, 39.71], [1.16, 5.13, 39.71], [1.16, 2.38, 38.88], [3.76, 4.19, 38.88], [5.06, 7.01, 37.94], [2.46, 7.0, 37.94], [1.16, 4.2, 37.03], [3.76, 2.36, 37.03], [3.76, 5.14, 36.15], [1.16, 1.42, 36.15], [1.16, 6.09, 35.27], [3.76, 0.47, 35.27], [5.06, 3.29, 34.38], [2.46, 3.29, 34.38], [1.15, 0.48, 33.45], [3.76, 6.1, 33.43], [3.76, 1.37, 32.57], [1.16, 5.2, 32.59], [1.16, 2.41, 31.79], [3.77, 4.16, 31.81], [5.07, 6.97, 30.73], [2.46, 6.97, 30.73], [1.16, 4.11, 30.06], [3.73, 2.28, 29.83]], "largest_force_eV_per_A": 0.054}, "notes_on_the_results": {"warnings": ["Lu₂WO₆'s bare levels, and so the dipole, are those of its partly filled plane, and may be far from a real surface's. So may the line-up, where the crystals hardly bond.", "The joined cell has rearranged, moving an atom of O in Lu₂WO₆ by 2.5 Å, and another search could end elsewhere.", "The crystals have begun to react or mix, and the values include that. These atoms have lost at least half of their shortest bonds to their own crystal, and are bonded to the other: 1 O of Lu₂WO₆ (from W to Nb)."]}, "run_times": ["structure search with the learned potential PET-MAD and D3 (104 atoms): 473 s on 16 vCPUs (AMD EPYC).", "r²SCAN+rVV10 potentials and edges of a bulk crystal in our DFT code (36 atoms): 31 s on 16 vCPUs (AMD EPYC).", "HSE06 band edges of a bulk crystal in our DFT code (36 atoms): 98 s on 60 vCPUs (AMD EPYC).", "r²SCAN+rVV10 relaxation of a slab in our DFT code, 5 runs (72 to 104 atoms): 257 to 2,736 s each on 16 vCPUs (AMD EPYC, Intel Xeon).", "r²SCAN+rVV10 single point of a slab in our DFT code, 5 runs (72 to 104 atoms): 187 to 1,341 s each on 16 vCPUs (AMD EPYC, Intel Xeon).", "r²SCAN+rVV10 relaxation of a slab in our DFT code, 2 runs (32 atoms): 52 to 68 s each on 16 vCPUs (Intel Xeon).", "r²SCAN+rVV10 single point of a slab in our DFT code, 2 runs (32 atoms): 29 to 50 s each on 16 vCPUs (AMD EPYC, Intel Xeon)."]}